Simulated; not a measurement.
{"material": "P4₂/nmc HfO₂(101) on I4₁/amd CaCrO₄(100)", "family": "junctions of semiconductors and insulators", "design": {"substrate": "CaCrO4", "film": "HfO2 P4_2/nmc", "fit": 1}, "method": "One abrupt interface between two stoichiometric slabs in vacuum, at 0 K, with the film strained to the substrate. Indices are on the axes of each space group's standard setting. Each crystal was relaxed beforehand in r²SCAN+rVV10 in VASP. The learned potential PET-MAD ranked its faces and endings, and with D3 chose the arrangement, and but for magnetic metals and some other magnets set the film's thinning and inner displacements and each slab's far face, which DFT holds as they are. r²SCAN+rVV10 in our DFT code (PAW, 480 eV, dipole correction) relaxed up to 6 Å on each side of the interface, and the same atoms of each slab alone, for up to three pairs of endings. The values are those of the pair with the highest work of separation less the cost of its two cuts, which is the potential's less what the bare slabs gain in DFT. Band edges are those of the unstrained bulk crystals in HSE06, plus any spin–orbit shift from r²SCAN in VASP, lined up by the atoms' potentials in each slab's middle, and followed to the interface along any field there.", "check_against_measurements": {"summary": "The valence offsets were compared with published measurements on 103 pairs, whatever face was measured, and the conduction offsets on 40, many of them derived from measured gaps. They were 0.91 and 0.93 eV off (root mean square). Half of the valence offsets were within 0.38 eV, but 19 missed by over 1 eV, and the worst by 3.9 eV. Sorted afterwards, those with a face that is said to be made neutral by a partly filled plane, or with a warning of a field, did no better than predicting no change, and those with a gap of over 6 eV were about 1.2 eV off. The work and the dipole are unchecked. About a fifth of the library was added after this comparison: most of its magnets, ordered alloys and semimetals, every crystal of over 24 atoms, and those with Pr, Nd or a noble gas.", "properties": {"valence offset": {"bar": "missed, with a mean error in a change of 0.92 eV, against a bar of 0.35 and 1.76 for predicting no change", "least_change_taken_as_resolved": "0.95 eV"}, "conduction offset": {"bar": "missed, with a mean error in a change of 0.70 eV, against a bar of 0.35 and 1.42 for predicting no change", "least_change_taken_as_resolved": "0.95 eV"}}}, "known_limit": "Our DFT code often warns that a k-mesh, which is shifted off Γ, lacks the crystal's symmetry. For 107 bulk crystals with that warning, the HSE06 gaps were within 0.1 eV of VASP's. Its effect on the slabs is untested.", "warnings": ["Nothing tests how far the two crystals would react in time, or whether this interface could be grown. Other faces, endings or oxygen contents can give very different values."], "substrate": {"formula": "CaCrO4", "space_group": "I4_1/amd", "lattice_lengths_A": [7.217, 7.217, 6.256], "face": "(100)", "cells_in_the_ending": 1, "outer_planes_before_relaxing": "O₂, Ca₂Cr₂O₄ at 1.3 Å, O₂ at 2.6 Å", "on_the_relaxed_bare_face": "each element's outermost atom lies at a depth of 0.0 Å for O, 1.2 Å for Cr and 1.3 Å for Ca", "hse06_gap_eV": 3.56, "r2scan_rvv10_gap_without_spin_orbit_coupling_eV": 2.47, "spin_orbit_coupling_included": false, "bare_ionisation_energy_eV": 8.56, "bare_electron_affinity_eV": 5.0}, "film": {"formula": "HfO2", "space_group": "P4_2/nmc", "lattice_lengths_A": [3.564, 3.564, 5.152], "face": "(101)", "cells_in_the_ending": 1, "outer_planes_before_relaxing": "O₂, Hf₂ at 0.9 Å, O₂ at 1.6 Å, O₂ at 3.1 Å", "on_the_relaxed_bare_face": "each element's outermost atom lies at a depth of 0.0 Å for O and 0.9 Å for Hf", "note": "The lattice lengths are the unstrained crystal's, and the bare levels the strained film's.", "hse06_gap_eV": 6.3, "r2scan_rvv10_gap_without_spin_orbit_coupling_eV": 5.16, "spin_orbit_coupling_included": true, "bare_ionisation_energy_eV": 8.26, "bare_electron_affinity_eV": 1.96}, "fit": "2 cells of HfO₂(101) on 1 of CaCrO₄(100), with [10-1] along [001], in 45.2 Å² and 144 atoms; the film is strained by +1.2% and −0.1% in the plane and −0.3% along its normal", "values": {"valence_offset_eV": 0.28, "conduction_offset_eV": 3.03, "work_of_separation_J_per_m2": 1.09, "shortest_distance_across_A": 2.12, "interface_dipole_eV": -0.02, "alignment": "staggered (type II), with the lower conduction edge in CaCrO₄ and the higher valence edge in HfO₂"}, "standard_errors": {}, "definitions": {"valence_offset_eV": "The film's valence edge less the substrate's.", "conduction_offset_eV": "The film's conduction edge less the substrate's.", "work_of_separation_J_per_m2": "The energy to part the interface into two relaxed slabs, with the film still strained.", "shortest_distance_across_A": "The shortest distance between an atom of the substrate and one of the film.", "interface_dipole_eV": "How far joining raises the film's levels against the substrate's, from where a common vacuum level puts them."}, "search": ["the learned potential PET-MAD, with D3's dispersion, relaxed 32 placings, and has a work of separation of 1.08 J/m² for this one", "CaCrO₄ ends, before relaxing and in one cell of its face, in O₂, Ca₂Cr₂O₄ at 1.3 Å, O₂ at 2.6 Å", "HfO₂ ends, before relaxing and in one cell of its face, in O₂, Hf₂ at 0.9 Å, O₂ at 1.6 Å, O₂ at 3.1 Å"], "other_endings": [], "bonding": "shortest distance across 2.12 Å (Hf–O, the film's atom first); contacts within 1.17 times their covalent radii and 0.7 Å of both atoms' shortest: Hf–O 4.4 per nm² at 2.12–2.15 Å, O–Ca 4.4 per nm² at 2.42–2.51 Å", "structure": {"cell_A": [[6.256, 0.0, 0.0], [0.0, 7.217, 0.0], [0.0, 0.0, 51.2]], "symbols": "O O Ca Ca Cr Cr O O O O O O O O Ca Ca Cr Cr O O O O O O O O Ca Ca Cr Cr O O O O O O O O Ca Ca Cr Cr O O O O O O O O Ca Ca Cr Cr O O O O O O O O Hf Hf O O O O Hf Hf O O O O Hf Hf O O O O Hf Hf O O O O Hf Hf O O O O Hf Hf O O O O Hf Hf O O O O Hf Hf O O O O Hf Hf O O O O Hf Hf O O O O Hf Hf O O O O Hf Hf O O O O Hf Hf O O O O Hf Hf O O", "substrate_atoms": 60, "positions_from_the_learned_potential_A": [[2.12, 7.2, 6.87], [2.57, 3.6, 6.87], [4.64, 3.6, 8.22], [0.05, 7.21, 8.22], [3.16, 7.21, 8.1], [1.54, 3.6, 8.1], [4.18, 5.91, 8.06], [0.52, 4.9, 8.06], [4.17, 1.29, 8.04], [0.52, 2.3, 8.05], [2.51, 3.59, 9.44], [2.19, 7.21, 9.44], [5.25, 3.6, 10.45], [5.7, 0.0, 10.45], [1.58, 7.22, 11.72], [3.12, 3.61, 11.73], [6.25, 3.61, 11.75], [4.7, 7.22, 11.75], [0.99, 2.31, 11.76], [3.7, 1.3, 11.75], [0.99, 4.91, 11.75], [3.71, 5.91, 11.75], [5.7, 7.22, 13.04], [5.25, 3.61, 13.04], [2.12, 0.0, 14.03], [2.57, 3.61, 14.03], [4.69, 3.61, 15.34], [0.0, 0.0, 15.34], [3.13, 0.0, 15.34], [1.56, 3.61, 15.34], [4.14, 5.91, 15.34], [0.55, 4.92, 15.34], [4.14, 1.31, 15.34], [0.55, 2.3, 15.34], [2.57, 3.61, 16.65], [2.12, 0.0, 16.65], [5.25, 3.61, 17.64], [5.7, 0.0, 17.64], [1.57, 0.01, 18.92], [3.13, 3.61, 18.89], [6.24, 3.62, 18.94], [4.71, 0.0, 18.95], [0.98, 2.32, 18.97], [3.72, 1.3, 18.95], [0.98, 4.92, 18.94], [3.71, 5.92, 18.95], [5.7, 7.22, 20.27], [5.23, 3.63, 20.23], [2.28, 0.06, 21.21], [2.61, 3.71, 21.19], [4.59, 3.77, 22.56], [0.09, 0.06, 22.7], [3.25, 0.18, 22.5], [1.44, 3.75, 22.33], [4.18, 6.07, 22.72], [0.43, 5.01, 22.18], [4.28, 1.45, 22.45], [0.51, 2.43, 22.33], [2.25, 3.88, 23.77], [2.19, 0.4, 23.74], [0.51, 0.28, 44.33], [3.33, 5.71, 44.1], [5.58, 5.72, 43.39], [2.37, 0.29, 43.5], [4.74, 0.3, 42.81], [1.19, 5.7, 42.58], [2.57, 0.29, 41.44], [5.31, 5.71, 41.17], [1.33, 5.71, 40.54], [4.44, 0.3, 40.59], [0.48, 0.3, 39.97], [3.2, 5.7, 39.69], [4.61, 0.29, 38.51], [1.05, 5.71, 38.22], [3.34, 5.71, 37.63], [0.22, 0.3, 37.64], [2.5, 0.29, 37.06], [5.2, 5.71, 36.76], [0.38, 0.29, 35.59], [3.08, 5.71, 35.3], [5.36, 5.71, 34.71], [2.24, 0.3, 34.72], [4.52, 0.29, 34.13], [0.97, 5.71, 33.84], [2.4, 0.29, 32.67], [5.1, 5.71, 32.38], [1.13, 5.71, 31.79], [4.27, 0.3, 31.8], [0.29, 0.29, 31.21], [2.99, 5.71, 30.92], [4.42, 0.34, 29.74], [0.83, 5.7, 29.47], [3.1, 5.65, 28.86], [0.02, 0.28, 28.9], [2.32, 0.23, 28.23], [4.92, 5.67, 27.98], [0.13, 0.28, 26.91], [2.77, 5.6, 26.32], [5.1, 5.69, 25.92], [1.91, 0.22, 25.85], [4.26, 0.3, 25.37], [0.46, 6.12, 24.83], [0.51, 3.88, 44.33], [3.33, 2.1, 44.1], [5.58, 2.11, 43.39], [2.37, 3.9, 43.5], [4.74, 3.91, 42.81], [1.19, 2.09, 42.58], [2.57, 3.89, 41.44], [5.31, 2.1, 41.17], [1.33, 2.1, 40.54], [4.44, 3.91, 40.59], [0.48, 3.9, 39.97], [3.2, 2.09, 39.69], [4.61, 3.9, 38.51], [1.05, 2.1, 38.22], [3.34, 2.1, 37.63], [0.22, 3.9, 37.64], [2.5, 3.9, 37.06], [5.2, 2.1, 36.76], [0.38, 3.9, 35.59], [3.08, 2.1, 35.3], [5.36, 2.1, 34.71], [2.24, 3.9, 34.72], [4.52, 3.9, 34.13], [0.97, 2.1, 33.84], [2.4, 3.9, 32.67], [5.1, 2.1, 32.38], [1.13, 2.1, 31.79], [4.27, 3.9, 31.8], [0.29, 3.9, 31.21], [2.99, 2.1, 30.92], [4.42, 3.92, 29.77], [0.87, 2.08, 29.44], [3.12, 2.05, 28.85], [0.01, 3.9, 28.83], [2.27, 3.87, 28.3], [5.01, 2.22, 27.98], [0.22, 4.1, 26.78], [2.85, 2.08, 26.55], [5.13, 2.03, 25.98], [1.98, 3.73, 25.85], [4.47, 3.81, 25.13], [0.7, 2.06, 25.15]], "relaxed_positions_A": [[2.12, 7.2, 6.87], [2.57, 3.6, 6.87], [4.64, 3.6, 8.22], [0.05, 7.21, 8.22], [3.16, 7.21, 8.1], [1.54, 3.6, 8.1], [4.18, 5.91, 8.06], [0.52, 4.9, 8.06], [4.17, 1.29, 8.04], [0.52, 2.3, 8.05], [2.51, 3.59, 9.44], [2.19, 7.21, 9.44], [5.25, 3.6, 10.45], [5.7, 0.0, 10.45], [1.58, 7.22, 11.72], [3.12, 3.61, 11.73], [6.25, 3.61, 11.75], [4.7, 7.22, 11.75], [0.99, 2.31, 11.76], [3.7, 1.3, 11.75], [0.99, 4.91, 11.75], [3.71, 5.91, 11.75], [5.7, 7.22, 13.04], [5.25, 3.61, 13.04], [2.12, 0.0, 14.03], [2.57, 3.61, 14.03], [4.69, 3.61, 15.34], [0.0, 0.0, 15.34], [3.13, 0.0, 15.34], [1.56, 3.61, 15.34], [4.14, 5.91, 15.34], [0.55, 4.92, 15.34], [4.14, 1.31, 15.34], [0.55, 2.3, 15.34], [2.57, 3.61, 16.65], [2.12, 0.0, 16.65], [5.25, 3.61, 17.64], [5.7, 0.0, 17.64], [1.57, 0.01, 18.93], [3.14, 3.61, 18.91], [6.25, 3.62, 18.94], [4.71, 0.01, 18.95], [1.0, 2.32, 18.96], [3.71, 1.31, 18.94], [0.99, 4.92, 18.94], [3.71, 5.93, 18.95], [5.7, 7.23, 20.26], [5.24, 3.63, 20.23], [2.28, 0.07, 21.21], [2.61, 3.72, 21.19], [4.58, 3.77, 22.59], [0.09, 0.07, 22.73], [3.25, 0.19, 22.5], [1.44, 3.76, 22.33], [4.18, 6.07, 22.73], [0.42, 5.02, 22.18], [4.28, 1.46, 22.45], [0.51, 2.43, 22.34], [2.25, 3.89, 23.77], [2.2, 0.4, 23.75], [0.49, 0.27, 44.32], [3.32, 5.7, 44.09], [5.56, 5.71, 43.38], [2.35, 0.28, 43.49], [4.72, 0.29, 42.8], [1.17, 5.69, 42.57], [2.56, 0.28, 41.43], [5.3, 5.7, 41.16], [1.31, 5.7, 40.52], [4.42, 0.29, 40.57], [0.47, 0.29, 39.95], [3.18, 5.69, 39.68], [4.59, 0.28, 38.5], [1.04, 5.7, 38.21], [3.32, 5.7, 37.62], [0.2, 0.29, 37.63], [2.48, 0.29, 37.04], [5.19, 5.7, 36.75], [0.36, 0.28, 35.58], [3.06, 5.7, 35.29], [5.35, 5.7, 34.7], [2.23, 0.29, 34.71], [4.51, 0.29, 34.12], [0.95, 5.7, 33.83], [2.39, 0.28, 32.66], [5.09, 5.7, 32.37], [1.12, 5.7, 31.78], [4.25, 0.29, 31.79], [0.28, 0.29, 31.2], [2.98, 5.7, 30.91], [4.4, 0.33, 29.72], [0.83, 5.69, 29.45], [3.09, 5.64, 28.86], [0.0, 0.27, 28.9], [2.32, 0.23, 28.2], [4.91, 5.67, 27.97], [0.12, 0.27, 26.9], [2.78, 5.59, 26.3], [5.09, 5.68, 25.92], [1.91, 0.22, 25.87], [4.26, 0.3, 25.36], [0.45, 6.12, 24.82], [0.49, 3.88, 44.32], [3.32, 2.09, 44.09], [5.56, 2.1, 43.38], [2.35, 3.89, 43.49], [4.72, 3.9, 42.8], [1.17, 2.08, 42.57], [2.56, 3.89, 41.43], [5.3, 2.1, 41.16], [1.31, 2.1, 40.52], [4.42, 3.9, 40.57], [0.47, 3.9, 39.95], [3.18, 2.09, 39.68], [4.59, 3.89, 38.5], [1.04, 2.09, 38.21], [3.32, 2.09, 37.62], [0.2, 3.9, 37.63], [2.48, 3.89, 37.04], [5.19, 2.09, 36.75], [0.36, 3.89, 35.58], [3.06, 2.09, 35.29], [5.35, 2.09, 34.7], [2.23, 3.9, 34.71], [4.51, 3.89, 34.12], [0.95, 2.09, 33.83], [2.39, 3.89, 32.66], [5.09, 2.09, 32.37], [1.12, 2.09, 31.78], [4.25, 3.9, 31.79], [0.28, 3.89, 31.2], [2.98, 2.09, 30.91], [4.4, 3.91, 29.75], [0.87, 2.07, 29.42], [3.11, 2.05, 28.84], [-0.01, 3.89, 28.83], [2.27, 3.87, 28.27], [5.0, 2.2, 27.99], [0.2, 4.09, 26.77], [2.86, 2.08, 26.53], [5.13, 2.02, 25.98], [1.97, 3.72, 25.86], [4.48, 3.8, 25.09], [0.7, 2.05, 25.14]], "largest_force_eV_per_A": 0.02}, "run_times": ["structure search with the learned potential PET-MAD and D3 (144 atoms): 418 s on 16 vCPUs (AMD EPYC).", "r²SCAN+rVV10 potentials and edges of a bulk crystal in our DFT code, 2 runs (6 to 12 atoms): 4 to 6 s each on 16 vCPUs (AMD EPYC, Intel Xeon).", "HSE06 band edges of a bulk crystal in our DFT code, 2 runs (6 to 12 atoms): 7 to 11 s each on 16 vCPUs (AMD EPYC, Intel Xeon).", "r²SCAN+rVV10 relaxation of a slab in our DFT code, 3 runs (60 to 144 atoms): 46 to 1,094 s each on 16 vCPUs (AMD EPYC, Intel Xeon).", "r²SCAN+rVV10 single point of a slab in our DFT code, 3 runs (60 to 144 atoms): 42 to 317 s each on 16 vCPUs (AMD EPYC)."]}